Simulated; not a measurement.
{"material": "amorphous Ge₃₈Se₃₈.₄Te₂₃.₆", "family": "chalcogenide glasses", "design": {"Ge": 38, "As": 0, "Sb": 0, "Si": 0, "Ga": 0, "chalcogens": {"Se": 62, "Te": 38}}, "nominal_atomic_percent": {"Ge": 38, "Se": 38.44, "Te": 23.56}, "method": "One small cell of this glass, which a learned potential quenched from the melt. r²SCAN-D3 in the DFT code relaxed the atoms without spin, in a cell whose volume the potential had set, and HSE06 was run on the result. A gap lies between a cell's highest filled and lowest empty levels at Γ. The gap without tail states leaves about four orbitals per hundred atoms out of each band. The formation energy is from the elements' crystals, with no correction. The quench is many orders of magnitude faster than any real melt's, and the glass has no hydrogen or pores, so a deposited film may be denser or lighter. This composition may crystallise or unmix when it is really melted. In tests r²SCAN-D3 lowered the potential's resting cells by 20 to 75 meV/atom, so the potential's structures are approximate.", "check_against_measurements": "None of these values has been checked against measurements.", "atoms_in_the_cell": {"Ge": 31, "Se": 31, "Te": 19}, "shows_crystalline_order": false, "formation_energy_ev_per_atom": -0.096, "r2scan_gap_ev": 0.571, "r2scan_gap_without_tail_states_ev": 1.206, "hse06_gap_ev": 0.93, "hse06_gap_without_tail_states_ev": 1.614, "relaxation": {"converged": true, "steps": 11, "energy_change_ev": -1.658, "largest_force_left_ev_per_angstrom": 0.046}, "structure_from_the_learned_potential": {"cubic_cell_side_angstrom": 13.624, "positions_angstrom": {"Ge": [[11.792, 8.006, 1.678], [11.893, 11.388, 0.223], [6.334, 13.417, 12.854], [12.036, 2.034, 0.858], [3.164, 6.782, 10.036], [1.21, 13.19, 12.064], [1.722, 4.927, 13.177], [8.985, 0.916, 5.182], [1.234, 9.808, 2.48], [12.365, 7.762, 5.231], [6.057, 9.183, 10.21], [1.258, 6.287, 6.926], [8.38, 0.585, 1.505], [5.382, 4.453, 8.442], [2.571, 2.377, 1.585], [3.52, 1.505, 5.296], [8.048, 9.637, 7.728], [0.653, 13.27, 3.145], [6.839, 7.111, 5.389], [11.004, 3.364, 6.595], [8.614, 4.052, 6.647], [4.159, 8.163, 0.273], [13.258, 12.192, 10.107], [5.29, 13.564, 7.873], [6.464, 8.437, 12.822], [10.349, 7.366, 11.98], [8.273, 7.256, 1.623], [11.312, 9.133, 9.624], [3.657, 12.992, 11.212], [11.018, 0.311, 8.363], [5.016, 6.416, 6.935]], "Se": [[6.045, 0.992, 1.257], [7.621, 3.726, 8.794], [11.461, 2.623, 8.795], [7.701, 9.472, 1.007], [10.904, 12.719, 10.406], [7.139, 11.2, 9.27], [8.873, 13.484, 7.331], [13.547, 9.796, 10.09], [12.383, 7.088, 13.209], [9.996, 9.706, 11.572], [12.147, 13.468, 1.96], [4.976, 11.468, 12.595], [11.238, 1.639, 4.96], [10.983, 10.148, 2.143], [8.683, 13.01, 13.056], [0.223, 7.625, 2.959], [5.443, 1.052, 11.044], [11.899, 2.049, 12.12], [8.974, 6.347, 6.106], [0.608, 10.491, 0.284], [0.644, 11.211, 4.311], [10.271, 6.516, 2.684], [7.429, 2.736, 5.028], [8.636, 12.881, 3.491], [11.122, 6.766, 9.795], [0.646, 8.532, 6.62], [3.463, 3.123, 13.157], [1.298, 5.552, 9.201], [7.575, 7.674, 9.019], [4.847, 5.233, 10.669], [3.155, 5.739, 5.584]], "Te": [[4.773, 12.901, 5.266], [12.918, 5.047, 5.634], [9.662, 2.853, 1.573], [10.587, 9.996, 7.287], [4.003, 8.529, 8.222], [6.408, 6.098, 3.032], [13.258, 12.922, 7.54], [3.344, 6.017, 1.431], [3.781, 2.37, 7.82], [0.265, 3.733, 1.736], [3.825, 9.758, 2.354], [2.511, 13.403, 1.31], [0.936, 1.496, 4.98], [0.678, 2.01, 11.244], [6.89, 9.716, 5.392], [8.085, 6.151, 12.782], [3.243, 12.046, 8.837], [2.515, 8.495, 11.907], [4.28, 3.121, 3.431]]}}, "structure_relaxed_by_dft": {"cubic_cell_side_angstrom": 13.624, "positions_angstrom": {"Ge": [[11.765, 8.098, 1.737], [12.042, 11.558, 0.236], [6.364, 13.404, 12.84], [12.2, 2.044, 0.94], [3.045, 6.915, 9.922], [1.209, 13.124, 12.223], [1.847, 4.732, 13.041], [9.171, 0.936, 5.109], [1.272, 9.746, 2.455], [12.042, 8.171, 5.299], [5.742, 9.275, 9.997], [0.973, 6.464, 6.98], [8.499, 0.614, 1.458], [5.212, 4.396, 8.268], [2.875, 2.394, 1.61], [3.706, 1.409, 5.332], [8.013, 9.456, 7.721], [0.925, 13.292, 3.185], [6.599, 6.957, 5.257], [10.934, 3.429, 6.745], [8.505, 3.978, 6.639], [4.241, 7.875, 0.243], [13.409, 12.18, 10.182], [5.59, 13.362, 7.887], [6.538, 8.588, 12.761], [10.253, 7.441, 12.062], [8.215, 7.311, 1.715], [11.271, 9.115, 9.772], [3.58, 12.942, 11.156], [11.351, 0.189, 8.162], [4.642, 6.289, 6.699]], "Se": [[6.197, 1.118, 1.195], [7.451, 3.66, 8.734], [11.55, 2.55, 8.805], [7.708, 9.522, 1.107], [11.024, 12.741, 10.249], [7.077, 11.197, 9.041], [9.095, 13.515, 7.224], [13.46, 9.735, 10.3], [12.268, 7.116, 13.274], [9.833, 9.73, 11.614], [12.359, 13.515, 2.102], [4.948, 11.506, 12.656], [11.32, 1.94, 4.928], [10.979, 10.269, 2.065], [8.7, 12.909, 13.106], [0.078, 7.676, 3.113], [5.475, 0.893, 10.941], [11.977, 1.948, 12.231], [8.735, 6.238, 6.029], [0.625, 10.44, 0.322], [0.767, 11.199, 4.285], [10.19, 6.706, 2.855], [7.497, 2.634, 4.941], [8.859, 12.915, 3.431], [11.03, 6.729, 9.95], [0.387, 8.723, 6.713], [3.782, 3.119, 13.202], [1.119, 5.688, 9.224], [7.411, 7.64, 9.067], [4.71, 5.277, 10.458], [2.675, 5.6, 5.501]], "Te": [[4.922, 12.788, 5.234], [12.532, 5.331, 5.682], [9.756, 2.88, 1.451], [10.568, 9.895, 7.403], [3.82, 8.471, 7.901], [6.246, 6.102, 2.836], [0.148, 12.921, 7.664], [2.845, 6.113, 1.546], [3.658, 2.26, 7.869], [0.498, 3.71, 1.724], [3.85, 9.665, 2.22], [2.916, 13.388, 1.588], [1.072, 1.49, 4.995], [0.78, 2.009, 11.483], [6.983, 9.526, 5.307], [8.052, 6.194, 12.924], [3.333, 12.062, 8.685], [2.458, 8.427, 11.958], [4.377, 3.245, 3.589]]}}, "run_times": ["a learned potential's quench at 0.5 K/ps in LAMMPS, 4 melts to a run, 4 runs (399 to 401 atoms): 5,169 to 6,499 s each on 4 vCPUs (AMD EPYC, Intel Xeon).", "a learned potential's quench of 6 small cells in LAMMPS (81 atoms): 322 s on 4 vCPUs (AMD EPYC).", "r²SCAN-D3 relaxation, 6 runs (80 to 81 atoms): 120 to 263 s each on 16 vCPUs (AMD EPYC, Intel Xeon).", "r²SCAN-D3 single point, 6 runs (80 to 81 atoms): 12 to 32 s each on 16 vCPUs (AMD EPYC, Intel Xeon).", "HSE06 single point, 6 runs (80 to 81 atoms): 36 to 75 s each on 16 vCPUs (AMD EPYC, Intel Xeon)."]}